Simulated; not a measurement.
{"series": "C in intermetallic compounds, at vacancies", "what_changes": "the host", "about": "These values are gathered from the members' own records, and the series may have further members that aren't given here. A pair of members is compared in the methods that have both. The methods disagree on it if two put it in opposite orders, each by more than any stated margin, and it's otherwise too close to tell if one is within that margin. Signs are counted likewise. A percentage is null where the mean size is within the margin. Agreement between methods doesn't show that they're right.", "quantities": [{"quantity": "the static solution energy from the guest's element, with the removed atom going to its own pure element, in eV", "methods_and_checks": ["The guest's element is taken as diamond, which is not its standard state. Calculated in VASP, in an ideal crystal, at r²SCAN's structures, which began from learned potentials' searches. The other methods are single points. We found no sound measurement for this sort of guest and host, so these values are unchecked."], "members": [{"member": "Al₃Sc (Al site)", "r²SCAN": 2.36, "r²SCAN+rVV10": 2.45, "PBEsol": 2.59, "RPBE": 2.21}, {"member": "Al₃Sc (Sc site)", "note": "The guest is hardly bound, or repelled, at the places tried near that vacancy, and one further off may bind it more.", "r²SCAN": 3.57, "r²SCAN+rVV10": 3.66, "PBEsol": 3.75, "RPBE": 3.3}, {"member": "TiAl (Al site)", "note": "Its own record lists a doubt.", "r²SCAN": 2.08, "r²SCAN+rVV10": 2.16, "PBEsol": 2.02, "RPBE": 1.85}, {"member": "TiAl (Ti site)", "note": "The guest is hardly bound, or repelled, at the places tried near that vacancy, and one further off may bind it more. Its own record lists a doubt.", "r²SCAN": 1.69, "r²SCAN+rVV10": 1.76, "PBEsol": 1.7, "RPBE": 1.53}, {"member": "TiAl₃ (Al site)", "note": "Al has 2 kinds of site, and its lowest vacancy found is on the Wyckoff site 2b with or without the guest.", "r²SCAN": 2.37, "r²SCAN+rVV10": 2.44, "PBEsol": 2.5, "RPBE": 2.22}, {"member": "TiAl₃ (Ti site)", "note": "The guest is hardly bound, or repelled, at the places tried near that vacancy, and one further off may bind it more.", "r²SCAN": 3.45, "r²SCAN+rVV10": 3.52, "PBEsol": 3.48, "RPBE": 3.22}, {"member": "CoAl (Al site)", "note": "Its own record lists a doubt.", "r²SCAN": 4.7, "r²SCAN+rVV10": 4.74, "PBEsol": 4.19, "RPBE": 4.03}, {"member": "CoAl (Co site)", "note": "Its own record lists a doubt.", "r²SCAN": 4.4, "r²SCAN+rVV10": 4.44, "PBEsol": 4.25, "RPBE": 3.98}, {"member": "CoTi (Co site)", "note": "The guest is hardly bound, or repelled, at the places tried near that vacancy, and one further off may bind it more. Its own record lists a doubt.", "r²SCAN": -0.37, "r²SCAN+rVV10": -0.23, "PBEsol": 0.49, "RPBE": 0.3}, {"member": "CoTi (Ti site)", "note": "That vacancy isn't a plain one: when alone a host atom takes another element's site, and with the guest a host atom takes another element's site. The guest is hardly bound, or repelled, at the places tried near that vacancy, and one further off may bind it more. Its own record lists a doubt.", "r²SCAN": 0.0, "r²SCAN+rVV10": 0.14, "PBEsol": 0.67, "RPBE": 0.51}, {"member": "NiAl (Al site)", "note": "That vacancy isn't a plain one: when alone a host atom takes another element's site, and with the guest a host atom leaves its site.", "r²SCAN": 4.12, "r²SCAN+rVV10": 4.17, "PBEsol": 3.91, "RPBE": 3.78}, {"member": "NiAl (Ni site)", "r²SCAN": 3.78, "r²SCAN+rVV10": 3.82, "PBEsol": 3.77, "RPBE": 3.53}, {"member": "Ni₂Al₃ (Al site)", "note": "Al has 2 kinds of site, and its lowest vacancy found is on the Wyckoff site 1a with or without the guest.", "r²SCAN": 4.5, "r²SCAN+rVV10": 4.49, "PBEsol": 4.32, "RPBE": 4.23}, {"member": "Ni₂Al₃ (Ni site)", "r²SCAN": 3.93, "r²SCAN+rVV10": 3.93, "PBEsol": 3.9, "RPBE": 3.69}, {"member": "Ni₃Al (Al site)", "note": "Its own record lists a doubt.", "r²SCAN": 3.29, "r²SCAN+rVV10": 3.4, "PBEsol": 3.26, "RPBE": 3.0}, {"member": "Ni₃Al (Ni site)", "note": "Its own record lists a doubt.", "r²SCAN": 1.14, "r²SCAN+rVV10": 1.21, "PBEsol": 1.07, "RPBE": 1.05}, {"member": "CuAl₂ (Al site)", "r²SCAN": 2.22, "r²SCAN+rVV10": 2.34, "PBEsol": 2.65, "RPBE": 2.18}, {"member": "CuAl₂ (Cu site)", "r²SCAN": 1.87, "r²SCAN+rVV10": 1.92, "PBEsol": 2.14, "RPBE": 1.85}, {"member": "Mo₃Al (Al site)", "r²SCAN": 4.44, "r²SCAN+rVV10": 4.44, "PBEsol": 4.25, "RPBE": 4.14}, {"member": "Mo₃Al (Mo site)", "r²SCAN": 4.17, "r²SCAN+rVV10": 4.21, "PBEsol": 4.07, "RPBE": 3.86}, {"member": "RuAl (Al site)", "note": "That vacancy isn't a plain one: when alone a host atom takes another element's site.", "r²SCAN": 3.96, "r²SCAN+rVV10": 4.0, "PBEsol": 3.85, "RPBE": 3.65}, {"member": "RuAl (Ru site)", "note": "The guest is hardly bound, or repelled, at the places tried near that vacancy, and one further off may bind it more.", "r²SCAN": 2.95, "r²SCAN+rVV10": 3.08, "PBEsol": 3.04, "RPBE": 2.77}, {"member": "RuTi (Ru site)", "r²SCAN": 3.34, "r²SCAN+rVV10": 3.46, "PBEsol": 3.15, "RPBE": 2.89}, {"member": "RuTi (Ti site)", "r²SCAN": 4.93, "r²SCAN+rVV10": 5.01, "PBEsol": 4.64, "RPBE": 4.46}, {"member": "Ru₂Al₃ (Al site)", "note": "Al has 2 kinds of site, and its lowest vacancy found is on the Wyckoff site 4e with or without the guest.", "r²SCAN": 2.76, "r²SCAN+rVV10": 2.79, "PBEsol": 2.5, "RPBE": 2.46}, {"member": "Ru₂Al₃ (Ru site)", "note": "That vacancy isn't a plain one: with the guest a host atom takes another element's site.", "r²SCAN": 3.83, "r²SCAN+rVV10": 3.85, "PBEsol": 3.54, "RPBE": 3.55}, {"member": "RhAl (Al site)", "note": "Its own record lists a doubt.", "r²SCAN": 6.01, "r²SCAN+rVV10": 6.08, "PBEsol": 5.78, "RPBE": 5.45}, {"member": "RhAl (Rh site)", "note": "Its own record lists a doubt.", "r²SCAN": 5.14, "r²SCAN+rVV10": 5.21, "PBEsol": 5.0, "RPBE": 4.66}, {"member": "OsAl (Al site)", "note": "That vacancy isn't a plain one: when alone a host atom takes another element's site.", "r²SCAN": 4.06, "r²SCAN+rVV10": 4.1, "PBEsol": 3.9, "RPBE": 3.7}, {"member": "OsAl (Os site)", "r²SCAN": 2.84, "r²SCAN+rVV10": 2.96, "PBEsol": 2.85, "RPBE": 2.59}, {"member": "PtAl₂ (Al site)", "note": "In the lowest interstitial at least one of the host's atoms has left its own site, which may take a high barrier. The values assume that such an atom stays near, though it may go off altogether and leave the guest with a vacancy. By the quicker settings, the guest in the undisturbed crystal lies about 0.7 eV higher, and would have a higher solution energy, a stronger binding to vacancies and perhaps a lower barrier, by up to that much. That vacancy isn't a plain one: with the guest a host atom leaves its site. Its own record lists a doubt.", "r²SCAN": 4.09, "r²SCAN+rVV10": 4.09, "PBEsol": 4.08, "RPBE": 3.77}, {"member": "PtAl₂ (Pt site)", "note": "In the lowest interstitial at least one of the host's atoms has left its own site, which may take a high barrier. The values assume that such an atom stays near, though it may go off altogether and leave the guest with a vacancy. By the quicker settings, the guest in the undisturbed crystal lies about 0.7 eV higher, and would have a higher solution energy, a stronger binding to vacancies and perhaps a lower barrier, by up to that much. Its own record lists a doubt.", "r²SCAN": 3.87, "r²SCAN+rVV10": 3.78, "PBEsol": 3.72, "RPBE": 3.72}, {"member": "AuAl₂ (Al site)", "note": "That vacancy isn't a plain one: with the guest a host atom leaves its site.", "r²SCAN": 3.75, "r²SCAN+rVV10": 3.77, "PBEsol": 3.79, "RPBE": 3.43}, {"member": "AuAl₂ (Au site)", "r²SCAN": 3.58, "r²SCAN+rVV10": 3.54, "PBEsol": 3.68, "RPBE": 3.58}], "agreement": {"margin": 0.03, "all methods": {"on_each_member's_sign": {"agree": 32, "disagree": 1, "too_close_to_tell": 1}, "on_each_pair's_order": {"agree": 525, "disagree": 22, "too_close_to_tell": 14}}, "r²SCAN+rVV10 against r²SCAN": {"on_each_member's_sign": {"agree": 33, "disagree": 0, "too_close_to_tell": 1}, "on_each_pair's_order": {"agree": 549, "disagree": 2, "too_close_to_tell": 10}, "mean_difference": 0.0562, "mean_absolute_difference_as_percent_of_the_mean_size": 1.9, "mean_absolute_difference_in_changes_between_members_as_percent_of_their_mean_size": 3.8}, "PBEsol against r²SCAN": {"on_each_member's_sign": {"agree": 32, "disagree": 1, "too_close_to_tell": 1}, "on_each_pair's_order": {"agree": 532, "disagree": 15, "too_close_to_tell": 14}, "mean_difference": -0.00941, "mean_absolute_difference_as_percent_of_the_mean_size": 5.7, "mean_absolute_difference_in_changes_between_members_as_percent_of_their_mean_size": 18.5}, "RPBE against r²SCAN": {"on_each_member's_sign": {"agree": 32, "disagree": 1, "too_close_to_tell": 1}, "on_each_pair's_order": {"agree": 542, "disagree": 6, "too_close_to_tell": 13}, "mean_difference": -0.226, "mean_absolute_difference_as_percent_of_the_mean_size": 8.8, "mean_absolute_difference_in_changes_between_members_as_percent_of_their_mean_size": 16.3}}}, {"quantity": "the static binding energy of an interstitial guest to the vacancy, positive where they attract, in eV", "methods_and_checks": ["Calculated in VASP, in an ideal crystal, at r²SCAN's structures, which began from learned potentials' searches. The other methods are single points. We found no sound measurement for this sort of guest and host, so these values are unchecked."], "members": [{"member": "Al₃Sc (Al site)", "r²SCAN": 0.11, "r²SCAN+rVV10": 0.11, "PBEsol": 0.07, "RPBE": 0.11}, {"member": "Al₃Sc (Sc site)", "note": "The guest is hardly bound, or repelled, at the places tried near that vacancy, and one further off may bind it more.", "r²SCAN": -0.14, "r²SCAN+rVV10": -0.14, "PBEsol": -0.2, "RPBE": -0.17}, {"member": "TiAl (Al site)", "note": "Its own record lists a doubt.", "r²SCAN": 0.2, "r²SCAN+rVV10": 0.2, "PBEsol": 0.11, "RPBE": 0.2}, {"member": "TiAl (Ti site)", "note": "The guest is hardly bound, or repelled, at the places tried near that vacancy, and one further off may bind it more. Its own record lists a doubt.", "r²SCAN": -0.38, "r²SCAN+rVV10": -0.38, "PBEsol": -0.48, "RPBE": -0.39}, {"member": "TiAl₃ (Al site)", "note": "Al has 2 kinds of site, and its lowest vacancy found is on the Wyckoff site 2b with or without the guest.", "r²SCAN": 0.54, "r²SCAN+rVV10": 0.54, "PBEsol": 0.47, "RPBE": 0.49}, {"member": "TiAl₃ (Ti site)", "note": "The guest is hardly bound, or repelled, at the places tried near that vacancy, and one further off may bind it more.", "r²SCAN": -0.37, "r²SCAN+rVV10": -0.37, "PBEsol": -0.48, "RPBE": -0.4}, {"member": "CoAl (Al site)", "note": "Its own record lists a doubt.", "r²SCAN": 2.31, "r²SCAN+rVV10": 2.38, "PBEsol": 2.49, "RPBE": 2.08}, {"member": "CoAl (Co site)", "note": "Its own record lists a doubt.", "r²SCAN": 0.4, "r²SCAN+rVV10": 0.44, "PBEsol": 0.33, "RPBE": 0.26}, {"member": "CoTi (Co site)", "note": "The guest is hardly bound, or repelled, at the places tried near that vacancy, and one further off may bind it more. Its own record lists a doubt.", "r²SCAN": -0.05, "r²SCAN+rVV10": -0.05, "PBEsol": -0.11, "RPBE": -0.11}, {"member": "CoTi (Ti site)", "note": "That vacancy isn't a plain one: when alone a host atom takes another element's site, and with the guest a host atom takes another element's site. The guest is hardly bound, or repelled, at the places tried near that vacancy, and one further off may bind it more. Its own record lists a doubt.", "r²SCAN": -0.17, "r²SCAN+rVV10": -0.12, "PBEsol": 0.13, "RPBE": 0.07}, {"member": "NiAl (Al site)", "note": "That vacancy isn't a plain one: when alone a host atom takes another element's site, and with the guest a host atom leaves its site.", "r²SCAN": 1.31, "r²SCAN+rVV10": 1.33, "PBEsol": 1.32, "RPBE": 1.13}, {"member": "NiAl (Ni site)", "r²SCAN": 0.45, "r²SCAN+rVV10": 0.48, "PBEsol": 0.39, "RPBE": 0.39}, {"member": "Ni₂Al₃ (Al site)", "note": "Al has 2 kinds of site, and its lowest vacancy found is on the Wyckoff site 1a with or without the guest.", "r²SCAN": 1.61, "r²SCAN+rVV10": 1.71, "PBEsol": 1.7, "RPBE": 1.2}, {"member": "Ni₂Al₃ (Ni site)", "r²SCAN": 1.11, "r²SCAN+rVV10": 1.14, "PBEsol": 1.04, "RPBE": 0.92}, {"member": "Ni₃Al (Al site)", "note": "Its own record lists a doubt.", "r²SCAN": 0.19, "r²SCAN+rVV10": 0.19, "PBEsol": 0.17, "RPBE": 0.13}, {"member": "Ni₃Al (Ni site)", "note": "Its own record lists a doubt.", "r²SCAN": 0.17, "r²SCAN+rVV10": 0.2, "PBEsol": 0.1, "RPBE": 0.06}, {"member": "CuAl₂ (Al site)", "r²SCAN": 0.25, "r²SCAN+rVV10": 0.24, "PBEsol": 0.24, "RPBE": 0.26}, {"member": "CuAl₂ (Cu site)", "r²SCAN": 0.41, "r²SCAN+rVV10": 0.41, "PBEsol": 0.38, "RPBE": 0.3}, {"member": "Mo₃Al (Al site)", "r²SCAN": 1.94, "r²SCAN+rVV10": 2.05, "PBEsol": 2.05, "RPBE": 1.75}, {"member": "Mo₃Al (Mo site)", "r²SCAN": 1.76, "r²SCAN+rVV10": 1.87, "PBEsol": 1.83, "RPBE": 1.57}, {"member": "RuAl (Al site)", "note": "That vacancy isn't a plain one: when alone a host atom takes another element's site.", "r²SCAN": 1.09, "r²SCAN+rVV10": 1.17, "PBEsol": 1.17, "RPBE": 1.08}, {"member": "RuAl (Ru site)", "note": "The guest is hardly bound, or repelled, at the places tried near that vacancy, and one further off may bind it more.", "r²SCAN": 0.03, "r²SCAN+rVV10": 0.01, "PBEsol": -0.06, "RPBE": 0.02}, {"member": "RuTi (Ru site)", "r²SCAN": 0.99, "r²SCAN+rVV10": 1.06, "PBEsol": 1.0, "RPBE": 0.87}, {"member": "RuTi (Ti site)", "r²SCAN": 0.39, "r²SCAN+rVV10": 0.53, "PBEsol": 0.44, "RPBE": 0.15}, {"member": "Ru₂Al₃ (Al site)", "note": "Al has 2 kinds of site, and its lowest vacancy found is on the Wyckoff site 4e with or without the guest.", "r²SCAN": 2.29, "r²SCAN+rVV10": 2.33, "PBEsol": 2.26, "RPBE": 2.08}, {"member": "Ru₂Al₃ (Ru site)", "note": "That vacancy isn't a plain one: with the guest a host atom takes another element's site.", "r²SCAN": 0.6, "r²SCAN+rVV10": 0.64, "PBEsol": 0.49, "RPBE": 0.42}, {"member": "RhAl (Al site)", "note": "Its own record lists a doubt.", "r²SCAN": 0.53, "r²SCAN+rVV10": 0.6, "PBEsol": 0.67, "RPBE": 0.38}, {"member": "RhAl (Rh site)", "note": "Its own record lists a doubt.", "r²SCAN": 1.31, "r²SCAN+rVV10": 1.36, "PBEsol": 1.19, "RPBE": 1.15}, {"member": "OsAl (Al site)", "note": "That vacancy isn't a plain one: when alone a host atom takes another element's site.", "r²SCAN": 0.72, "r²SCAN+rVV10": 0.78, "PBEsol": 0.75, "RPBE": 0.69}, {"member": "OsAl (Os site)", "r²SCAN": 0.27, "r²SCAN+rVV10": 0.25, "PBEsol": 0.15, "RPBE": 0.25}, {"member": "PtAl₂ (Al site)", "note": "In the lowest interstitial at least one of the host's atoms has left its own site, which may take a high barrier. The values assume that such an atom stays near, though it may go off altogether and leave the guest with a vacancy. By the quicker settings, the guest in the undisturbed crystal lies about 0.7 eV higher, and would have a higher solution energy, a stronger binding to vacancies and perhaps a lower barrier, by up to that much. That vacancy isn't a plain one: with the guest a host atom leaves its site. Its own record lists a doubt.", "r²SCAN": 0.57, "r²SCAN+rVV10": 0.57, "PBEsol": 0.54, "RPBE": 0.56}, {"member": "PtAl₂ (Pt site)", "note": "In the lowest interstitial at least one of the host's atoms has left its own site, which may take a high barrier. The values assume that such an atom stays near, though it may go off altogether and leave the guest with a vacancy. By the quicker settings, the guest in the undisturbed crystal lies about 0.7 eV higher, and would have a higher solution energy, a stronger binding to vacancies and perhaps a lower barrier, by up to that much. Its own record lists a doubt.", "r²SCAN": 2.25, "r²SCAN+rVV10": 2.24, "PBEsol": 1.99, "RPBE": 2.07}, {"member": "AuAl₂ (Al site)", "note": "That vacancy isn't a plain one: with the guest a host atom leaves its site.", "r²SCAN": 1.33, "r²SCAN+rVV10": 1.45, "PBEsol": 1.48, "RPBE": 1.16}, {"member": "AuAl₂ (Au site)", "r²SCAN": 2.67, "r²SCAN+rVV10": 2.74, "PBEsol": 2.49, "RPBE": 2.14}], "agreement": {"margin": 0.03, "all methods": {"on_each_member's_sign": {"agree": 32, "disagree": 1, "too_close_to_tell": 1}, "on_each_pair's_order": {"agree": 516, "disagree": 17, "too_close_to_tell": 28}}, "r²SCAN+rVV10 against r²SCAN": {"on_each_member's_sign": {"agree": 33, "disagree": 0, "too_close_to_tell": 1}, "on_each_pair's_order": {"agree": 541, "disagree": 1, "too_close_to_tell": 19}, "mean_difference": 0.0374, "mean_absolute_difference_as_percent_of_the_mean_size": 4.8, "mean_absolute_difference_in_changes_between_members_as_percent_of_their_mean_size": 5.3}, "PBEsol against r²SCAN": {"on_each_member's_sign": {"agree": 32, "disagree": 1, "too_close_to_tell": 1}, "on_each_pair's_order": {"agree": 527, "disagree": 7, "too_close_to_tell": 27}, "mean_difference": -0.0171, "mean_absolute_difference_as_percent_of_the_mean_size": 10.4, "mean_absolute_difference_in_changes_between_members_as_percent_of_their_mean_size": 12.9}, "RPBE against r²SCAN": {"on_each_member's_sign": {"agree": 32, "disagree": 1, "too_close_to_tell": 1}, "on_each_pair's_order": {"agree": 528, "disagree": 7, "too_close_to_tell": 26}, "mean_difference": -0.112, "mean_absolute_difference_as_percent_of_the_mean_size": 14.9, "mean_absolute_difference_in_changes_between_members_as_percent_of_their_mean_size": 14.9}}}]}